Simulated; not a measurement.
{"material": "amorphous Ge₂₄Sb₁₇Si₁₄Se₂₂.₅Te₂₂.₅", "family": "chalcogenide glasses", "design": {"Ge": 24, "As": 0, "Sb": 17, "Si": 14, "Ga": 0, "chalcogens": {"Te": 50, "Se": 50}}, "nominal_atomic_percent": {"Ge": 24, "Sb": 17, "Si": 14, "Se": 22.5, "Te": 22.5}, "method": "One small cell of this glass, which a learned potential quenched from the melt. r²SCAN-D3 in the DFT code relaxed the atoms without spin, in a cell whose volume the potential had set, and HSE06 was run on the result. A gap lies between a cell's highest filled and lowest empty levels at Γ. The gap without tail states leaves about four orbitals per hundred atoms out of each band. The formation energy is from the elements' crystals, with no correction. The quench is many orders of magnitude faster than any real melt's, and the glass has no hydrogen or pores, so a deposited film may be denser or lighter. This composition may crystallise or unmix when it is really melted. In tests r²SCAN-D3 lowered the potential's resting cells by 20 to 75 meV/atom, so the potential's structures are approximate.", "check_against_measurements": "None of these values has been checked against measurements.", "atoms_in_the_cell": {"Ge": 20, "Sb": 14, "Se": 18, "Si": 12, "Te": 18}, "shows_crystalline_order": false, "formation_energy_ev_per_atom": -0.04, "r2scan_gap_ev": 0.627, "r2scan_gap_without_tail_states_ev": 1.19, "hse06_gap_ev": 0.892, "hse06_gap_without_tail_states_ev": 1.517, "relaxation": {"converged": true, "steps": 10, "energy_change_ev": -1.581, "largest_force_left_ev_per_angstrom": 0.044}, "structure_from_the_learned_potential": {"cubic_cell_side_angstrom": 13.646, "positions_angstrom": {"Ge": [[9.76, 8.004, 6.851], [7.574, 11.771, 9.851], [5.357, 11.801, 1.7], [1.604, 7.142, 11.023], [8.546, 6.372, 0.837], [9.183, 3.965, 6.457], [2.469, 10.624, 0.231], [8.381, 0.231, 6.99], [10.887, 4.305, 2.835], [6.052, 2.298, 9.769], [4.112, 4.789, 1.403], [2.845, 3.722, 9.879], [8.601, 10.085, 6.267], [11.267, 7.011, 5.21], [11.996, 10.599, 5.396], [3.997, 2.719, 4.18], [2.536, 1.303, 8.818], [1.77, 3.791, 0.234], [5.998, 0.143, 6.407], [12.857, 0.525, 7.594]], "Sb": [[11.631, 11.569, 7.904], [9.054, 0.591, 4.423], [11.703, 4.392, 5.704], [13.529, 7.834, 8.331], [4.1, 12.826, 8.071], [13.51, 8.324, 5.478], [6.001, 9.576, 9.878], [10.24, 5.851, 9.823], [10.912, 8.633, 9.182], [3.541, 11.002, 10.449], [12.528, 10.023, 1.063], [1.17, 2.39, 6.78], [6.243, 8.953, 12.684], [12.701, 5.055, 8.47]], "Se": [[5.994, 12.567, 4.233], [8.332, 0.181, 13.12], [11.082, 12.343, 11.488], [0.332, 11.56, 13.199], [2.805, 12.408, 2.1], [11.49, 2.368, 12.213], [9.822, 10.669, 4.273], [11.644, 0.301, 1.355], [13.356, 12.053, 3.971], [4.733, 12.895, 11.802], [11.319, 1.884, 8.898], [2.845, 10.563, 5.416], [1.323, 1.44, 13.55], [4.601, 3.383, 11.675], [8.328, 2.897, 10.143], [13.143, 3.886, 1.672], [5.198, 9.513, 2.565], [5.264, 3.486, 7.743]], "Si": [[5.801, 2.434, 5.776], [4.993, 10.533, 4.57], [9.194, 2.202, 8.131], [7.189, 3.729, 2.667], [4.792, 5.737, 11.561], [8.849, 11.93, 11.908], [12.828, 2.019, 0.402], [7.878, 2.92, 4.746], [5.848, 13.496, 9.87], [10.609, 0.394, 12.963], [9.038, 11.819, 7.907], [1.663, 10.966, 3.509]], "Te": [[6.396, 6.126, 2.658], [0.721, 4.529, 11.381], [12.641, 8.395, 12.341], [3.383, 7.027, 13.256], [11.671, 1.367, 4.865], [3.795, 6.387, 9.319], [2.912, 5.013, 3.768], [11.183, 6.089, 12.574], [2.197, 0.92, 4.677], [8.99, 3.611, 0.89], [8.843, 9.854, 13.364], [1.279, 8.837, 2.154], [5.314, 2.136, 1.925], [0.644, 13.617, 9.935], [7.204, 6.399, 11.766], [10.883, 7.03, 2.599], [7.998, 6.124, 7.386], [6.129, 9.13, 6.286]]}}, "structure_relaxed_by_dft": {"cubic_cell_side_angstrom": 13.646, "positions_angstrom": {"Ge": [[9.686, 7.882, 6.987], [7.631, 11.886, 9.777], [5.213, 12.124, 1.741], [1.5, 6.988, 11.023], [8.549, 6.469, 0.844], [9.168, 4.049, 6.422], [2.714, 10.271, 13.605], [8.278, 0.269, 6.795], [10.93, 4.251, 2.937], [6.015, 2.302, 9.539], [3.922, 4.881, 1.374], [2.794, 3.641, 9.54], [8.703, 10.029, 6.304], [11.296, 7.011, 5.325], [12.097, 10.64, 5.478], [3.906, 2.842, 4.173], [2.482, 1.185, 8.824], [1.648, 3.795, 0.307], [5.79, 0.221, 6.366], [12.656, 0.51, 7.662]], "Sb": [[11.699, 11.622, 7.99], [8.989, 0.646, 4.261], [11.749, 4.476, 5.874], [13.426, 8.09, 8.542], [3.984, 12.73, 8.027], [13.51, 8.354, 5.681], [5.937, 9.814, 9.927], [10.444, 5.715, 9.936], [10.721, 8.549, 9.345], [3.506, 11.253, 10.92], [12.647, 9.973, 1.05], [1.043, 2.145, 6.781], [6.262, 9.047, 12.663], [12.908, 5.197, 8.52]], "Se": [[6.021, 12.564, 4.223], [8.402, 0.196, 13.13], [11.123, 12.322, 11.49], [0.531, 11.066, 12.824], [2.68, 12.226, 1.888], [11.643, 2.305, 12.379], [9.972, 10.546, 4.293], [11.657, 0.05, 1.388], [13.488, 12.011, 3.979], [4.856, 13.271, 11.857], [11.24, 1.971, 8.959], [2.966, 10.421, 5.296], [1.424, 1.362, 0.11], [4.616, 3.45, 11.337], [8.227, 2.888, 10.046], [13.214, 3.573, 1.984], [5.45, 9.699, 2.384], [5.282, 3.65, 7.65]], "Si": [[5.751, 2.517, 5.694], [5.11, 10.474, 4.484], [9.166, 2.225, 8.019], [7.154, 3.859, 2.676], [4.738, 5.879, 11.393], [8.876, 11.98, 11.829], [12.908, 1.786, 0.59], [7.865, 2.991, 4.714], [5.778, 13.495, 9.754], [10.674, 0.345, 12.99], [9.067, 11.901, 7.796], [1.712, 10.777, 3.423]], "Te": [[6.369, 6.234, 2.65], [0.845, 4.325, 11.415], [12.659, 8.325, 12.426], [3.33, 7.011, 13.242], [11.612, 1.155, 4.957], [3.771, 6.842, 9.333], [2.766, 5.154, 3.788], [11.295, 5.903, 12.678], [2.195, 0.915, 4.564], [8.93, 3.751, 0.846], [8.867, 9.888, 13.217], [1.103, 8.584, 2.308], [5.335, 2.149, 2.026], [0.498, 0.097, 10.026], [7.161, 6.463, 11.793], [10.94, 6.965, 2.683], [7.861, 6.078, 7.377], [6.199, 9.245, 6.299]]}}, "run_times": ["a learned potential's quench at 0.5 K/ps in LAMMPS, 4 melts to a run, 4 runs (400 atoms): 4,286 to 5,919 s each on 4 vCPUs (AMD EPYC, Intel Xeon).", "a learned potential's quench of 6 small cells in LAMMPS (80 atoms): 245 s on 4 vCPUs (AMD EPYC).", "r²SCAN-D3 relaxation, 6 runs (78 to 82 atoms): 102 to 338 s each on 16 vCPUs (AMD EPYC, Intel Xeon).", "r²SCAN-D3 single point, 6 runs (78 to 82 atoms): 9 to 19 s each on 16 vCPUs (AMD EPYC, Intel Xeon).", "HSE06 single point, 6 runs (78 to 82 atoms): 27 to 67 s each on 16 vCPUs (AMD EPYC, Intel Xeon)."]}